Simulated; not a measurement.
{"material": "Cmcm CrB(010) on C2/c Ta₂O₅(100)", "family": "metals on semiconductors and insulators", "design": {"substrate": "Ta2O5", "film": "CrB", "fit": 1}, "method": "One abrupt interface between two stoichiometric slabs in vacuum, at 0 K, with the film strained to the substrate. Indices are on the axes of each space group's standard setting. Each crystal was relaxed beforehand in r²SCAN+rVV10 in VASP. The learned potential PET-MAD ranked its faces and endings, and with D3 chose the arrangement, and but for magnetic metals and some other magnets set the film's thinning and inner displacements and each slab's far face, which DFT holds as they are. r²SCAN+rVV10 in our DFT code (PAW, 480 eV, dipole correction) relaxed up to 6 Å on each side of the interface, and the same atoms of each slab alone, for up to three pairs of endings. The values are those of the pair with the highest work of separation less the cost of its two cuts, which is the potential's less what the bare slabs gain in DFT. Band edges are those of the unstrained bulk crystals in HSE06, plus any spin–orbit shift from r²SCAN in VASP, lined up by the atoms' potentials in each slab's middle, and followed to the interface along any field there.", "check_against_measurements": {"summary": "The barriers were compared with published measurements on 249 pairs, whatever face was measured and with a pair's two barriers related by its measured gap, and were 0.45 eV off for electrons and 0.53 for holes (root mean square), with the largest misses on wide gaps. Their differences between two substrates under one metal beat predicting none, though for electrons only narrowly without the gaps of over 5 eV, but those between two metals on one substrate didn't: they were 0.44 eV off against 0.38, though 70% of those measured at 0.2 eV or more had the right sign. The works were compared with those of 62 pairs, mostly from liquid drops on ceramics or glass and then raised by 28% (the median by which the solid metals' calculated surface energies exceed their liquids' measured surface tensions), and were 0.76 J/m² too high on average, most of all on nitrides, SiC and diamond, and their differences were worse than predicting none (1.04 against 0.54 J/m²). The dipole is unchecked. Where two metals' barriers were calculated to differ by 0.65 eV or more, the measured difference was typically a third of that, so a ranking of metals is the calculation's, and may not hold in real contacts. The 25 electron barriers that were calculated at 0.6 eV or less, with 1.5 eV or more for holes, were 0.5 eV too low on average. About a fifth of the library was added after this comparison: most of its magnets, ordered alloys and semimetals, every crystal of over 24 atoms, and those with Pr, Nd or a noble gas. Eleven electron barriers with those metals, seven of them Cr's, were then 0.77 eV off, or 0.43 without Cr on BN, which was 2.2 eV too low. Three more were stopped unfinished.", "properties": {"electron barrier": {"bar": "missed, with an error in a change of substrate of 0.63 eV, against a bar of 0.40 and 1.31 for predicting no change", "least_change_taken_as_resolved": "0.65 eV"}, "hole barrier": {"bar": "missed, with an error in a change of substrate of 0.80 eV, against a bar of 0.40 and 1.71 for predicting no change", "least_change_taken_as_resolved": "0.8 eV"}}, "failed": {"a barrier's change between two metals on one substrate": "an error of 0.44 eV, against a bar of 0.40 and 0.38 for predicting no change", "work of separation": "an error in a change of 1.04 J/m², against a bar of 0.45 and 0.54 for predicting no change"}}, "known_limit": "Against measurements of liquid metals on crystals with a gap, this method's works of separation did worse than predicting no change. They are those of ideal, clean faces, and can be many times the measured ones, above all on diamond, SiC and nitrides. Our DFT code often warns that a k-mesh, which is shifted off Γ, lacks the crystal's symmetry. For 107 bulk crystals with that warning, the HSE06 gaps were within 0.1 eV of VASP's. Its effect on the slabs is untested.", "warnings": ["This is the B form of Ta₂O₅, which is made under pressure, and not the form of usual films.", "Nothing tests how far the two crystals would react in time, or whether this interface could be grown. Other faces, endings or oxygen contents can give very different values."], "substrate": {"formula": "Ta2O5", "space_group": "C2/c", "lattice_lengths_A": [12.798, 4.838, 5.511], "face": "(100)", "cells_in_the_ending": 1, "outer_planes_before_relaxing": "O₂, Ta₂ at 0.8 Å, O₂ at 1.2 Å, O₂ at 2.5 Å", "on_the_relaxed_bare_face": "each element's outermost atom lies at a depth of 0.0 Å for O and 0.9 Å for Ta", "hse06_gap_eV": 4.69, "r2scan_rvv10_gap_without_spin_orbit_coupling_eV": 3.68, "spin_orbit_coupling_included": true, "bare_ionisation_energy_eV": 8.86, "bare_electron_affinity_eV": 4.17}, "film": {"formula": "CrB", "space_group": "Cmcm", "lattice_lengths_A": [2.905, 7.79, 2.899], "face": "(010)", "cells_in_the_ending": 1, "outer_planes_before_relaxing": "Cr, B at 0.6 Å, B at 1.6 Å, Cr at 2.3 Å", "on_the_relaxed_bare_face": "each element's outermost atom lies at a depth of 0.0 Å for Cr and 0.4 Å for B", "note": "The lattice lengths are the unstrained crystal's, and the bare levels the strained film's.", "bare_work_function_eV": 4.39}, "fit": "10 cells of CrB(010) on 3 of Ta₂O₅(100), with [001] along [001], in 80.0 Å² and 246 atoms; the film is strained by −0.1% and −4.9% in the plane and +1.3% along its normal", "values": {"electron_barrier_eV": 1.83, "hole_barrier_eV": 2.85, "work_of_separation_J_per_m2": 2.92, "shortest_distance_across_A": 1.84, "interface_dipole_eV": -1.62}, "standard_errors": {}, "definitions": {"electron_barrier_eV": "The substrate's conduction edge less the Fermi level.", "hole_barrier_eV": "The Fermi level less the substrate's valence edge.", "work_of_separation_J_per_m2": "The energy to part the interface into two relaxed slabs, with the film still strained.", "shortest_distance_across_A": "The shortest distance between an atom of the substrate and one of the film.", "interface_dipole_eV": "How far joining raises the film's levels against the substrate's, from where a common vacuum level puts them."}, "search": ["the learned potential PET-MAD, with D3's dispersion, relaxed 32 placings of 2 pairs of endings, and has a work of separation of 3.02 J/m² for this one", "Ta₂O₅ ends, before relaxing and in one cell of its face, in O₂, Ta₂ at 0.8 Å, O₂ at 1.2 Å, O₂ at 2.5 Å", "CrB ends, before relaxing and in one cell of its face, in Cr, B at 0.6 Å, B at 1.6 Å, Cr at 2.3 Å"], "other_endings": [], "bonding": "shortest distance across 1.84 Å (Cr–O, the film's atom first); contacts within 1.17 times their covalent radii and 0.7 Å of both atoms' shortest: Cr–O 12.5 per nm² at 1.84–2.01 Å, B–Ta 5.0 per nm² at 2.52–2.56 Å", "structure": {"cell_A": [[0.0, 5.511, 0.0], [-14.513, 0.0, 0.0], [0.0, 0.0, 43.2]], "symbols": "O O Ta Ta O O O O O O Ta Ta O O O O Ta Ta O O O O O O Ta Ta O O O O Ta Ta O O O O O O Ta Ta O O O O Ta Ta O O O O O O Ta Ta O O O O Ta Ta O O O O O O Ta Ta O O O O Ta Ta O O O O O O Ta Ta O O O O Ta Ta O O O O O O Ta Ta O O O O Ta Ta O O O O O O Ta Ta O O O O Ta Ta O O O O O O Ta Ta O O Cr B B Cr Cr B B Cr Cr B B Cr Cr B B Cr Cr B B Cr Cr B B Cr Cr B B Cr Cr B B Cr Cr B B Cr Cr B B Cr Cr B B Cr Cr B B Cr Cr B B Cr Cr B B Cr Cr B B Cr Cr B B Cr Cr B B Cr Cr B B Cr Cr B B Cr Cr B B Cr Cr B B Cr Cr B B Cr Cr B B Cr Cr B B Cr Cr B B Cr Cr B B Cr Cr B B Cr Cr B B Cr Cr B B Cr Cr B B Cr", "substrate_atoms": 126, "positions_from_the_learned_potential_A": [[-9.54, 5.14, 6.98], [-4.99, 2.39, 6.98], [-8.6, 3.65, 7.78], [-5.92, 0.89, 7.78], [-7.41, 2.12, 7.79], [-7.12, 4.88, 7.79], [-5.33, 0.99, 9.58], [-9.18, 3.74, 9.58], [-6.98, 2.86, 10.92], [-7.54, 0.11, 10.92], [-6.03, 1.34, 11.31], [-8.48, 4.09, 11.31], [-5.19, 5.05, 12.13], [-9.33, 2.29, 12.13], [-6.91, 1.22, 13.23], [-7.6, 3.98, 13.23], [-6.07, 4.94, 14.05], [-8.44, 2.19, 14.05], [-5.11, 3.41, 14.43], [-9.4, 0.66, 14.43], [-7.72, 2.55, 15.78], [-6.8, 5.3, 15.78], [-9.4, 4.44, 17.12], [-5.11, 1.68, 17.12], [-8.44, 2.91, 17.51], [-6.07, 0.15, 17.51], [-7.6, 1.12, 18.33], [-6.91, 3.88, 18.33], [-9.3, 2.82, 19.45], [-5.21, 0.07, 19.45], [-8.48, 0.96, 20.08], [-6.04, 3.72, 20.08], [-7.55, 4.96, 20.57], [-6.96, 2.2, 20.57], [-5.07, 4.07, 21.77], [-9.44, 1.31, 21.77], [-6.79, 0.68, 22.72], [-7.72, 3.44, 22.72], [-6.2, 4.4, 23.15], [-8.3, 1.64, 23.15], [-5.7, 2.87, 24.32], [-8.81, 0.12, 24.32], [-4.7, 5.14, 6.98], [-0.15, 2.39, 6.98], [-3.76, 3.65, 7.78], [-1.08, 0.89, 7.78], [-2.57, 2.12, 7.79], [-2.28, 4.88, 7.79], [-0.5, 0.99, 9.58], [-4.35, 3.74, 9.58], [-2.14, 2.86, 10.92], [-2.7, 0.11, 10.92], [-1.19, 1.34, 11.31], [-3.64, 4.09, 11.31], [-0.35, 5.05, 12.13], [-4.49, 2.29, 12.13], [-2.07, 1.22, 13.23], [-2.77, 3.98, 13.23], [-1.23, 4.94, 14.05], [-3.61, 2.19, 14.05], [-0.27, 3.41, 14.43], [-4.56, 0.66, 14.43], [-2.88, 2.55, 15.78], [-1.96, 5.3, 15.78], [-4.56, 4.44, 17.12], [-0.27, 1.68, 17.12], [-3.61, 2.91, 17.51], [-1.23, 0.15, 17.51], [-2.77, 1.12, 18.33], [-2.07, 3.88, 18.33], [-4.49, 2.76, 19.42], [-0.34, 0.05, 19.55], [-3.67, 1.04, 20.38], [-1.22, 3.81, 20.31], [-2.76, 4.99, 20.59], [-2.16, 2.24, 20.64], [-0.94, 4.15, 22.2], [-4.18, 1.34, 22.21], [-2.77, 0.12, 24.29], [-2.83, 2.94, 24.25], [-1.35, 4.25, 24.08], [-4.16, 1.52, 24.2], [-0.02, 2.85, 24.35], [-5.4, 5.47, 24.52], [-14.38, 5.14, 6.98], [-9.82, 2.39, 6.98], [-13.44, 3.65, 7.78], [-10.76, 0.89, 7.78], [-12.24, 2.12, 7.79], [-11.96, 4.88, 7.79], [-10.17, 0.99, 9.58], [-14.02, 3.74, 9.58], [-11.81, 2.86, 10.92], [-12.37, 0.11, 10.92], [-10.87, 1.34, 11.31], [-13.32, 4.09, 11.31], [-10.02, 5.05, 12.13], [-14.17, 2.29, 12.13], [-11.75, 1.22, 13.23], [-12.44, 3.98, 13.23], [-10.91, 4.94, 14.05], [-13.28, 2.19, 14.05], [-9.95, 3.41, 14.43], [-14.24, 0.66, 14.43], [-12.55, 2.55, 15.78], [-11.63, 5.3, 15.78], [-14.24, 4.44, 17.12], [-9.95, 1.68, 17.12], [-13.28, 2.91, 17.51], [-10.91, 0.15, 17.51], [-12.44, 1.12, 18.33], [-11.75, 3.88, 18.33], [-14.18, 2.8, 19.55], [-10.03, 0.01, 19.42], [-13.29, 1.05, 20.33], [-10.85, 3.8, 20.38], [-12.35, 4.99, 20.65], [-11.74, 2.23, 20.59], [-10.33, 4.09, 22.21], [-13.58, 1.39, 22.2], [-11.68, 0.17, 24.25], [-11.74, 2.89, 24.28], [-10.34, 4.28, 24.2], [-13.15, 1.5, 24.1], [-9.11, 2.7, 24.52], [-14.49, 0.1, 24.35], [-14.51, 1.49, 36.22], [-1.45, 0.11, 35.8], [-1.45, 1.49, 34.68], [-2.9, 0.11, 34.02], [-1.45, 1.49, 32.4], [-2.9, 0.11, 31.78], [-2.9, 1.49, 30.74], [-1.45, 0.11, 30.12], [-14.51, 1.49, 28.49], [-1.44, 0.11, 27.85], [-1.44, 1.49, 26.8], [-2.87, 0.12, 26.24], [-11.61, 1.49, 36.22], [-13.06, 0.11, 35.8], [-13.06, 1.49, 34.68], [-14.51, 0.11, 34.02], [-13.06, 1.49, 32.4], [-14.51, 0.11, 31.78], [-14.51, 1.49, 30.74], [-13.06, 0.11, 30.12], [-11.62, 1.49, 28.49], [-13.06, 0.12, 27.84], [-13.07, 1.49, 26.74], [-14.51, 0.11, 26.26], [-8.7, 1.49, 36.22], [-10.15, 0.11, 35.8], [-10.16, 1.49, 34.68], [-11.61, 0.11, 34.02], [-10.15, 1.49, 32.4], [-11.61, 0.11, 31.78], [-11.61, 1.49, 30.74], [-10.16, 0.11, 30.12], [-8.71, 1.49, 28.49], [-10.16, 0.1, 27.85], [-10.18, 1.48, 26.83], [-11.62, 0.13, 26.23], [-5.8, 1.49, 36.22], [-7.25, 0.11, 35.8], [-7.25, 1.49, 34.68], [-8.7, 0.11, 34.02], [-7.25, 1.49, 32.4], [-8.7, 0.11, 31.78], [-8.7, 1.49, 30.74], [-7.25, 0.11, 30.12], [-5.79, 1.49, 28.49], [-7.26, 0.11, 27.86], [-7.24, 1.48, 26.79], [-8.72, 0.12, 26.25], [-2.9, 1.49, 36.22], [-4.35, 0.11, 35.8], [-4.35, 1.49, 34.68], [-5.8, 0.11, 34.02], [-4.35, 1.49, 32.4], [-5.8, 0.11, 31.78], [-5.8, 1.49, 30.74], [-4.35, 0.11, 30.12], [-2.89, 1.49, 28.48], [-4.33, 0.12, 27.85], [-4.33, 1.49, 26.74], [-5.77, 0.08, 26.3], [-14.51, 4.24, 36.22], [-1.45, 2.87, 35.8], [-1.45, 4.24, 34.68], [-2.9, 2.87, 34.02], [-1.45, 4.24, 32.4], [-2.9, 2.87, 31.78], [-2.9, 4.24, 30.74], [-1.45, 2.87, 30.12], [-14.51, 4.25, 28.49], [-1.45, 2.88, 27.85], [-1.43, 4.25, 26.75], [-2.88, 2.88, 26.23], [-11.61, 4.24, 36.22], [-13.06, 2.87, 35.8], [-13.06, 4.24, 34.68], [-14.51, 2.87, 34.02], [-13.06, 4.24, 32.4], [-14.51, 2.87, 31.78], [-14.51, 4.24, 30.74], [-13.06, 2.87, 30.12], [-11.61, 4.25, 28.48], [-13.06, 2.86, 27.85], [-13.06, 4.25, 26.8], [-14.51, 2.87, 26.26], [-8.7, 4.24, 36.22], [-10.15, 2.87, 35.8], [-10.16, 4.24, 34.68], [-11.61, 2.87, 34.02], [-10.15, 4.24, 32.4], [-11.61, 2.87, 31.78], [-11.61, 4.24, 30.74], [-10.16, 2.87, 30.12], [-8.71, 4.24, 28.49], [-10.18, 2.88, 27.85], [-10.17, 4.25, 26.74], [-11.64, 2.87, 26.24], [-5.8, 4.24, 36.22], [-7.25, 2.87, 35.8], [-7.25, 4.24, 34.68], [-8.7, 2.87, 34.02], [-7.25, 4.24, 32.4], [-8.7, 2.87, 31.78], [-8.7, 4.24, 30.74], [-7.25, 2.87, 30.12], [-5.8, 4.24, 28.5], [-7.24, 2.86, 27.86], [-7.27, 4.24, 26.79], [-8.73, 2.84, 26.3], [-2.9, 4.24, 36.22], [-4.35, 2.87, 35.8], [-4.35, 4.24, 34.68], [-5.8, 2.87, 34.02], [-4.35, 4.24, 32.4], [-5.8, 2.87, 31.78], [-5.8, 4.24, 30.74], [-4.34, 2.87, 30.12], [-2.89, 4.24, 28.49], [-4.34, 2.86, 27.85], [-4.32, 4.24, 26.83], [-5.79, 2.87, 26.25]], "relaxed_positions_A": [[-9.54, 5.14, 6.98], [-4.99, 2.39, 6.98], [-8.6, 3.65, 7.78], [-5.92, 0.89, 7.78], [-7.41, 2.12, 7.79], [-7.12, 4.88, 7.79], [-5.33, 0.99, 9.58], [-9.18, 3.74, 9.58], [-6.98, 2.86, 10.92], [-7.54, 0.11, 10.92], [-6.03, 1.34, 11.31], [-8.48, 4.09, 11.31], [-5.19, 5.05, 12.13], [-9.33, 2.29, 12.13], [-6.91, 1.22, 13.23], [-7.6, 3.98, 13.23], [-6.07, 4.94, 14.05], [-8.44, 2.19, 14.05], [-5.11, 3.41, 14.43], [-9.4, 0.66, 14.43], [-7.72, 2.55, 15.78], [-6.8, 5.3, 15.78], [-9.4, 4.44, 17.12], [-5.11, 1.68, 17.12], [-8.44, 2.91, 17.51], [-6.07, 0.15, 17.51], [-7.6, 1.12, 18.33], [-6.91, 3.88, 18.33], [-9.29, 2.83, 19.43], [-5.22, 0.08, 19.43], [-8.49, 0.98, 20.08], [-6.02, 3.74, 20.08], [-7.55, 4.97, 20.56], [-6.97, 2.22, 20.56], [-5.07, 4.08, 21.76], [-9.44, 1.32, 21.77], [-6.79, 0.7, 22.7], [-7.72, 3.46, 22.7], [-6.21, 4.42, 23.14], [-8.3, 1.67, 23.14], [-5.7, 2.88, 24.3], [-8.81, 0.12, 24.3], [-4.7, 5.14, 6.98], [-0.15, 2.39, 6.98], [-3.76, 3.65, 7.78], [-1.08, 0.89, 7.78], [-2.57, 2.12, 7.79], [-2.28, 4.88, 7.79], [-0.5, 0.99, 9.58], [-4.35, 3.74, 9.58], [-2.14, 2.86, 10.92], [-2.7, 0.11, 10.92], [-1.19, 1.34, 11.31], [-3.64, 4.09, 11.31], [-0.35, 5.05, 12.13], [-4.49, 2.29, 12.13], [-2.07, 1.22, 13.23], [-2.77, 3.98, 13.23], [-1.23, 4.94, 14.05], [-3.61, 2.19, 14.05], [-0.27, 3.41, 14.43], [-4.56, 0.66, 14.43], [-2.88, 2.55, 15.78], [-1.96, 5.3, 15.78], [-4.56, 4.44, 17.12], [-0.27, 1.68, 17.12], [-3.61, 2.91, 17.51], [-1.23, 0.15, 17.51], [-2.77, 1.12, 18.33], [-2.07, 3.88, 18.33], [-4.49, 2.77, 19.41], [-0.34, 0.06, 19.56], [-3.66, 1.07, 20.4], [-1.21, 3.84, 20.37], [-2.77, 5.0, 20.59], [-2.16, 2.25, 20.65], [-0.94, 4.15, 22.21], [-4.21, 1.35, 22.21], [-2.78, 0.15, 24.25], [-2.84, 2.94, 24.21], [-1.36, 4.27, 24.17], [-4.17, 1.54, 24.23], [-0.01, 2.87, 24.31], [-5.41, 5.48, 24.51], [-14.38, 5.14, 6.98], [-9.82, 2.39, 6.98], [-13.44, 3.65, 7.78], [-10.76, 0.89, 7.78], [-12.24, 2.12, 7.79], [-11.96, 4.88, 7.79], [-10.17, 0.99, 9.58], [-14.02, 3.74, 9.58], [-11.81, 2.86, 10.92], [-12.37, 0.11, 10.92], [-10.87, 1.34, 11.31], [-13.32, 4.09, 11.31], [-10.02, 5.05, 12.13], [-14.17, 2.29, 12.13], [-11.75, 1.22, 13.23], [-12.44, 3.98, 13.23], [-10.91, 4.94, 14.05], [-13.28, 2.19, 14.05], [-9.95, 3.41, 14.43], [-14.24, 0.66, 14.43], [-12.55, 2.55, 15.78], [-11.63, 5.3, 15.78], [-14.24, 4.44, 17.12], [-9.95, 1.68, 17.12], [-13.28, 2.91, 17.51], [-10.91, 0.15, 17.51], [-12.44, 1.12, 18.33], [-11.75, 3.88, 18.33], [-14.17, 2.81, 19.56], [-10.03, 0.02, 19.41], [-13.31, 1.09, 20.37], [-10.85, 3.83, 20.4], [-12.35, 5.0, 20.65], [-11.74, 2.24, 20.59], [-10.3, 4.1, 22.21], [-13.57, 1.39, 22.21], [-11.67, 0.18, 24.21], [-11.73, 2.9, 24.25], [-10.33, 4.29, 24.22], [-13.14, 1.51, 24.17], [-9.1, 2.72, 24.51], [-14.5, 0.11, 24.31], [-14.51, 1.51, 36.25], [-1.45, 0.13, 35.82], [-1.45, 1.51, 34.71], [-2.9, 0.13, 34.04], [-1.45, 1.51, 32.42], [-2.9, 0.13, 31.8], [-2.9, 1.51, 30.76], [-1.45, 0.13, 30.12], [-14.51, 1.51, 28.49], [-1.44, 0.12, 27.83], [-1.44, 1.51, 26.8], [-2.86, 0.14, 26.24], [-11.61, 1.51, 36.25], [-13.06, 0.13, 35.82], [-13.06, 1.51, 34.71], [-14.51, 0.13, 34.04], [-13.06, 1.51, 32.42], [-14.51, 0.13, 31.8], [-14.51, 1.51, 30.76], [-13.06, 0.13, 30.12], [-11.62, 1.51, 28.5], [-13.07, 0.14, 27.83], [-13.07, 1.51, 26.72], [-14.51, 0.13, 26.24], [-8.71, 1.51, 36.25], [-10.16, 0.13, 35.82], [-10.16, 1.51, 34.71], [-11.61, 0.13, 34.04], [-10.16, 1.51, 32.42], [-11.61, 0.13, 31.8], [-11.61, 1.51, 30.76], [-10.16, 0.13, 30.12], [-8.71, 1.51, 28.5], [-10.17, 0.12, 27.84], [-10.19, 1.5, 26.83], [-11.63, 0.14, 26.22], [-5.8, 1.51, 36.25], [-7.25, 0.13, 35.82], [-7.26, 1.51, 34.71], [-8.71, 0.13, 34.04], [-7.25, 1.51, 32.42], [-8.71, 0.13, 31.8], [-8.71, 1.51, 30.76], [-7.26, 0.13, 30.12], [-5.79, 1.51, 28.5], [-7.27, 0.13, 27.84], [-7.23, 1.51, 26.79], [-8.74, 0.14, 26.25], [-2.9, 1.51, 36.25], [-4.35, 0.13, 35.82], [-4.35, 1.51, 34.71], [-5.8, 0.13, 34.04], [-4.35, 1.51, 32.42], [-5.8, 0.13, 31.8], [-5.8, 1.51, 30.76], [-4.35, 0.13, 30.12], [-2.89, 1.51, 28.5], [-4.32, 0.14, 27.84], [-4.33, 1.52, 26.74], [-5.76, 0.1, 26.32], [-14.51, 4.27, 36.25], [-1.45, 2.89, 35.82], [-1.45, 4.27, 34.71], [-2.9, 2.89, 34.04], [-1.45, 4.27, 32.42], [-2.9, 2.89, 31.8], [-2.9, 4.26, 30.76], [-1.45, 2.89, 30.12], [-14.51, 4.27, 28.49], [-1.44, 2.9, 27.82], [-1.44, 4.27, 26.72], [-2.88, 2.9, 26.22], [-11.61, 4.27, 36.25], [-13.06, 2.89, 35.82], [-13.06, 4.27, 34.71], [-14.51, 2.89, 34.04], [-13.06, 4.27, 32.42], [-14.51, 2.89, 31.8], [-14.51, 4.26, 30.76], [-13.06, 2.89, 30.12], [-11.62, 4.27, 28.5], [-13.07, 2.88, 27.83], [-13.07, 4.27, 26.8], [-14.52, 2.89, 26.24], [-8.71, 4.27, 36.25], [-10.16, 2.89, 35.82], [-10.16, 4.27, 34.71], [-11.61, 2.89, 34.04], [-10.16, 4.27, 32.42], [-11.61, 2.89, 31.8], [-11.61, 4.26, 30.76], [-10.16, 2.89, 30.12], [-8.72, 4.26, 28.5], [-10.19, 2.9, 27.84], [-10.18, 4.27, 26.74], [-11.65, 2.89, 26.24], [-5.8, 4.27, 36.25], [-7.25, 2.89, 35.82], [-7.26, 4.27, 34.71], [-8.71, 2.89, 34.04], [-7.25, 4.27, 32.42], [-8.71, 2.89, 31.8], [-8.71, 4.26, 30.76], [-7.25, 2.89, 30.12], [-5.8, 4.26, 28.5], [-7.24, 2.88, 27.84], [-7.28, 4.26, 26.79], [-8.75, 2.86, 26.32], [-2.9, 4.27, 36.25], [-4.35, 2.89, 35.82], [-4.35, 4.27, 34.71], [-5.8, 2.89, 34.04], [-4.35, 4.27, 32.42], [-5.8, 2.89, 31.8], [-5.8, 4.26, 30.76], [-4.35, 2.89, 30.12], [-2.89, 4.27, 28.5], [-4.34, 2.88, 27.84], [-4.32, 4.26, 26.83], [-5.77, 2.9, 26.25]], "largest_force_eV_per_A": 0.039}, "run_times": ["structure search with the learned potential PET-MAD and D3 (246 atoms): 443 s on 16 vCPUs (Intel Xeon).", "r²SCAN+rVV10 potentials and edges of a bulk crystal in our DFT code (14 atoms): 9 s on 16 vCPUs (Intel Xeon).", "HSE06 band edges of a bulk crystal in our DFT code (14 atoms): 10 s on 16 vCPUs (AMD EPYC).", "r²SCAN+rVV10 relaxation of a slab in our DFT code, 3 runs (120 to 246 atoms): 88 to 1,902 s each on 16 vCPUs (AMD EPYC, Intel Xeon).", "r²SCAN+rVV10 single point of a slab in our DFT code, 3 runs (120 to 246 atoms): 31 to 477 s each on 16 vCPUs (AMD EPYC)."]}